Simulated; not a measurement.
{"material": "I4/mcm Mo₅Si₃(101) on Cm ScAl₃N₄(010) [wurtzite (11-20)]", "family": "metals on semiconductors and insulators", "design": {"substrate": "ScAl3N4", "film": "Mo5Si3", "fit": 1}, "method": "One abrupt interface between two stoichiometric slabs in vacuum, at 0 K, with the film strained to the substrate. Indices are on the axes of each space group's standard setting. Each crystal was relaxed beforehand in r²SCAN+rVV10 in VASP. The learned potential PET-MAD ranked its faces and endings, and with D3 chose the arrangement, and but for magnetic metals and some other magnets set the film's thinning and inner displacements and each slab's far face, which DFT holds as they are. r²SCAN+rVV10 in our DFT code (PAW, 480 eV, dipole correction) relaxed up to 6 Å on each side of the interface, and the same atoms of each slab alone, for up to three pairs of endings. The values are those of the pair with the highest work of separation less the cost of its two cuts, which is the potential's less what the bare slabs gain in DFT. Band edges are those of the unstrained bulk crystals in HSE06, plus any spin–orbit shift from r²SCAN in VASP, lined up by the atoms' potentials in each slab's middle, and followed to the interface along any field there.", "check_against_measurements": {"summary": "The barriers were compared with published measurements on 249 pairs, whatever face was measured and with a pair's two barriers related by its measured gap, and were 0.45 eV off for electrons and 0.53 for holes (root mean square), with the largest misses on wide gaps. Their differences between two substrates under one metal beat predicting none, though for electrons only narrowly without the gaps of over 5 eV, but those between two metals on one substrate didn't: they were 0.44 eV off against 0.38, though 70% of those measured at 0.2 eV or more had the right sign. The works were compared with those of 62 pairs, mostly from liquid drops on ceramics or glass and then raised by 28% (the median by which the solid metals' calculated surface energies exceed their liquids' measured surface tensions), and were 0.76 J/m² too high on average, most of all on nitrides, SiC and diamond, and their differences were worse than predicting none (1.04 against 0.54 J/m²). The dipole is unchecked. Where two metals' barriers were calculated to differ by 0.65 eV or more, the measured difference was typically a third of that, so a ranking of metals is the calculation's, and may not hold in real contacts. The 25 electron barriers that were calculated at 0.6 eV or less, with 1.5 eV or more for holes, were 0.5 eV too low on average. About a fifth of the library was added after this comparison: most of its magnets, ordered alloys and semimetals, every crystal of over 24 atoms, and those with Pr, Nd or a noble gas. Eleven electron barriers with those metals, seven of them Cr's, were then 0.77 eV off, or 0.43 without Cr on BN, which was 2.2 eV too low. Three more were stopped unfinished.", "properties": {"electron barrier": {"bar": "missed, with an error in a change of substrate of 0.63 eV, against a bar of 0.40 and 1.31 for predicting no change", "least_change_taken_as_resolved": "0.65 eV"}, "hole barrier": {"bar": "missed, with an error in a change of substrate of 0.80 eV, against a bar of 0.40 and 1.71 for predicting no change", "least_change_taken_as_resolved": "0.8 eV"}}, "failed": {"a barrier's change between two metals on one substrate": "an error of 0.44 eV, against a bar of 0.40 and 0.38 for predicting no change", "work of separation": "an error in a change of 1.04 J/m², against a bar of 0.45 and 0.54 for predicting no change"}}, "known_limit": "Against measurements of liquid metals on crystals with a gap, this method's works of separation did worse than predicting no change. They are those of ideal, clean faces, and can be many times the measured ones, above all on diamond, SiC and nitrides. Our DFT code often warns that a k-mesh, which is shifted off Γ, lacks the crystal's symmetry. For 107 bulk crystals with that warning, the HSE06 gaps were within 0.1 eV of VASP's. Its effect on the slabs is untested.", "warnings": ["ScAl₃N₄ is a small ordered cell, which stands for a crystal whose mixed atoms are usually disordered. Its gap and band edges may differ from a random one's by a few tenths of an eV.", "Nothing tests how far the two crystals would react in time, or whether this interface could be grown. Other faces, endings or oxygen contents can give very different values."], "substrate": {"formula": "ScAl3N4", "space_group": "Cm", "lattice_lengths_A": [11.554, 3.202, 5.592], "face": "(010)", "cells_in_the_ending": 1, "outer_planes_before_relaxing": "ScAl₃N₄, ScAl₃N₄ at 1.6 Å", "on_the_relaxed_bare_face": "each element's outermost atom lies at a depth of 0.0 Å for Sc, 0.1 Å for N and 0.4 Å for Al", "hse06_gap_eV": 5.04, "r2scan_rvv10_gap_without_spin_orbit_coupling_eV": 4.23, "spin_orbit_coupling_included": false, "bare_ionisation_energy_eV": 6.02, "bare_electron_affinity_eV": 0.98}, "film": {"formula": "Mo5Si3", "space_group": "I4/mcm", "lattice_lengths_A": [9.634, 9.634, 4.892], "face": "(101)", "cells_in_the_ending": 1, "outer_planes_before_relaxing": "Mo, MoSi at 0.5 Å, Mo₂Si at 0.8 Å, Si at 1.1 Å", "on_the_relaxed_bare_face": "each element's outermost atom lies at a depth of 0.0 Å for Si and 0.1 Å for Mo", "note": "The lattice lengths are the unstrained crystal's, and the bare levels the strained film's.", "bare_work_function_eV": 4.44}, "fit": "2 cells of Mo₅Si₃(101) on 2 of ScAl₃N₄(010), with [010] along [101], in 113.1 Å² and 288 atoms; the film is strained by +5.0% and +3.5% in the plane and −2.8% along its normal", "values": {"electron_barrier_eV": 2.09, "hole_barrier_eV": 2.95, "work_of_separation_J_per_m2": 2.47, "shortest_distance_across_A": 1.77, "interface_dipole_eV": 1.38}, "standard_errors": {}, "definitions": {"electron_barrier_eV": "The substrate's conduction edge less the Fermi level.", "hole_barrier_eV": "The Fermi level less the substrate's valence edge.", "work_of_separation_J_per_m2": "The energy to part the interface into two relaxed slabs, with the film still strained.", "shortest_distance_across_A": "The shortest distance between an atom of the substrate and one of the film.", "interface_dipole_eV": "How far joining raises the film's levels against the substrate's, from where a common vacuum level puts them."}, "search": ["the learned potential PET-MAD, with D3's dispersion, relaxed 96 placings of 3 pairs of endings, and has a work of separation of 2.61 J/m² for this one", "ScAl₃N₄ ends, before relaxing and in one cell of its face, in ScAl₃N₄, ScAl₃N₄ at 1.6 Å", "Mo₅Si₃ ends, before relaxing and in one cell of its face, in Mo, MoSi at 0.5 Å, Mo₂Si at 0.8 Å, Si at 1.1 Å", "ScAl₃N₄'s indices are on its ordered cell's axes, and its (010) is the (11-20) face of its parent wurtzite"], "other_endings": ["in the same DFT with Mo₅Si₃ ending in MoSi, Mo₂Si at 0.4 Å, Si at 0.7 Å, Mo at 1.1 Å, which ranks 0.17 J/m² behind: electron barrier 2.10 eV, hole barrier 2.94 eV, dipole +1.21 eV and work of separation 2.41 J/m², with a bare work function of 4.29 eV for Mo₅Si₃ and Si–N nearest across (its joined cell's furthest atom, of Si, moved 0.60 Å)", "in the same DFT with Mo₅Si₃ ending in Mo, Mo at 0.7 Å, MoSi at 1.2 Å, Mo₂Si at 1.5 Å, which ranks 0.24 J/m² behind: electron barrier 2.14 eV, hole barrier 2.90 eV, dipole +1.18 eV and work of separation 2.30 J/m², with a bare work function of 4.31 eV for Mo₅Si₃ and Mo–N nearest across (its joined cell's furthest atom, of Mo, moved 0.44 Å)"], "bonding": "shortest distance across 1.77 Å (Si–N, the film's atom first); contacts within 1.17 times their covalent radii and 0.7 Å of both atoms' shortest: Si–N 1.8 per nm² at 1.77–1.85 Å, Mo–N 7.1 per nm² at 2.03–2.55 Å, Mo–Al 8.8 per nm² at 2.59–3.13 Å, Si–Sc 0.9 per nm² at 2.68 Å, Mo–Sc 1.8 per nm² at 2.80–3.02 Å", "structure": {"cell_A": [[0.0, 10.111, 0.0], [-11.184, 0.0, 0.0], [0.0, 0.0, 44.8]], "symbols": "Sc Al Al Al N N N N Sc Al Al Al N N N N Sc Al Al Al N N N N Sc Al Al Al N N N N Sc Al Al Al N N N N Sc Al Al Al N N N N Sc Al Al Al N N N N Sc Al Al Al N N N N Sc Al Al Al N N N N Sc Al Al Al N N N N Sc Al Al Al N N N N Sc Al Al Al N N N N Sc Al Al Al N N N N Sc Al Al Al N N N N Sc Al Al Al N N N N Sc Al Al Al N N N N Sc Al Al Al N N N N Sc Al Al Al N N N N Sc Al Al Al N N N N Sc Al Al Al N N N N Sc Al Al Al N N N N Sc Al Al Al N N N N Sc Al Al Al N N N N Sc Al Al Al N N N N Mo Si Mo Mo Si Mo Si Mo Mo Si Mo Mo Si Mo Si Mo Mo Si Mo Mo Si Mo Si Mo Mo Si Mo Mo Si Mo Si Mo Mo Si Mo Mo Si Mo Si Mo Mo Si Mo Mo Si Mo Si Mo Mo Si Mo Mo Si Mo Si Mo Mo Si Mo Mo Si Mo Si Mo Mo Si Mo Mo Si Mo Si Mo Mo Si Mo Mo Si Mo Si Mo Mo Si Mo Mo Si Mo Si Mo Mo Si Mo Mo Si Mo Si Mo", "substrate_atoms": 192, "positions_from_the_learned_potential_A": [[-2.88, 4.99, 7.11], [-1.11, 2.71, 7.69], [-2.58, 0.13, 7.56], [-1.18, 7.66, 7.59], [-0.95, 4.47, 7.39], [-2.73, 1.93, 7.47], [-1.04, 9.41, 7.19], [-2.81, 6.93, 7.47], [-5.57, 10.06, 8.78], [-3.72, 7.6, 8.93], [-5.61, 5.1, 8.88], [-3.76, 2.55, 8.93], [-3.59, 9.51, 8.92], [-5.59, 7.06, 8.94], [-3.86, 4.41, 8.8], [-5.59, 2.03, 8.98], [-2.82, 5.04, 10.46], [-0.91, 2.62, 10.57], [-2.75, 0.04, 10.53], [-0.96, 7.6, 10.55], [-0.82, 4.52, 10.53], [-2.77, 2.01, 10.53], [-1.01, 9.48, 10.46], [-2.81, 7.12, 10.55], [-5.59, 10.11, 12.11], [-3.69, 7.68, 12.11], [-5.56, 5.11, 12.11], [-3.73, 2.54, 12.11], [-3.59, 9.58, 12.11], [-5.55, 7.07, 12.11], [-3.83, 4.41, 12.11], [-5.59, 2.08, 12.11], [-2.79, 5.05, 13.72], [-0.89, 2.63, 13.72], [-2.76, 0.05, 13.72], [-0.93, 7.6, 13.72], [-0.8, 4.53, 13.72], [-2.76, 2.01, 13.72], [-1.04, 9.47, 13.72], [-2.79, 7.13, 13.72], [-5.59, 10.11, 15.32], [-3.69, 7.68, 15.32], [-5.56, 5.11, 15.32], [-3.73, 2.54, 15.32], [-3.59, 9.58, 15.32], [-5.55, 7.07, 15.32], [-3.83, 4.41, 15.32], [-5.59, 2.08, 15.32], [-2.79, 5.05, 16.92], [-0.89, 2.63, 16.92], [-2.76, 0.05, 16.92], [-0.93, 7.6, 16.92], [-0.8, 4.53, 16.92], [-2.76, 2.01, 16.92], [-1.04, 9.47, 16.92], [-2.79, 7.13, 16.92], [-5.59, 10.11, 18.52], [-3.69, 7.68, 18.52], [-5.56, 5.11, 18.52], [-3.73, 2.54, 18.52], [-3.59, 9.58, 18.52], [-5.55, 7.07, 18.52], [-3.83, 4.41, 18.52], [-5.59, 2.08, 18.52], [-2.79, 5.05, 20.12], [-0.89, 2.62, 20.11], [-2.75, 0.05, 20.08], [-0.94, 7.61, 20.09], [-0.81, 4.52, 20.12], [-2.76, 2.02, 20.11], [-1.03, 9.48, 20.14], [-2.79, 7.12, 20.1], [-5.59, 0.0, 21.78], [-3.69, 7.67, 21.65], [-5.53, 5.09, 21.72], [-3.74, 2.57, 21.67], [-3.61, 9.57, 21.65], [-5.55, 7.06, 21.73], [-3.8, 4.43, 21.77], [-5.59, 2.08, 21.73], [-2.83, 5.03, 23.43], [-0.91, 2.59, 23.36], [-2.78, 0.08, 23.19], [-0.96, 7.61, 23.26], [-0.83, 4.5, 23.36], [-2.75, 2.02, 23.26], [-1.08, 9.47, 23.34], [-2.8, 7.11, 23.26], [-5.85, 10.05, 25.14], [-3.75, 7.78, 24.69], [-5.67, 5.11, 24.96], [-3.83, 2.41, 24.77], [-3.82, 9.64, 24.62], [-5.56, 7.05, 24.96], [-3.92, 4.3, 25.02], [-5.63, 1.95, 24.9], [-8.47, 4.99, 7.11], [-6.7, 2.71, 7.69], [-8.17, 0.13, 7.56], [-6.78, 7.66, 7.59], [-6.54, 4.47, 7.39], [-8.33, 1.93, 7.47], [-6.63, 9.41, 7.19], [-8.4, 6.93, 7.47], [-11.16, 10.06, 8.78], [-9.32, 7.6, 8.93], [-0.02, 5.1, 8.88], [-9.35, 2.55, 8.93], [-9.18, 9.51, 8.92], [-11.18, 7.06, 8.94], [-9.46, 4.41, 8.8], [-11.18, 2.03, 8.98], [-8.41, 5.04, 10.46], [-6.5, 2.62, 10.57], [-8.34, 0.04, 10.53], [-6.55, 7.6, 10.55], [-6.41, 4.52, 10.53], [-8.36, 2.01, 10.53], [-6.6, 9.48, 10.46], [-8.4, 7.12, 10.55], [-11.18, 10.11, 12.11], [-9.28, 7.68, 12.11], [-11.15, 5.11, 12.11], [-9.32, 2.54, 12.11], [-9.19, 9.58, 12.11], [-11.14, 7.07, 12.11], [-9.43, 4.41, 12.11], [-11.18, 2.08, 12.11], [-8.39, 5.05, 13.72], [-6.48, 2.63, 13.72], [-8.35, 0.05, 13.72], [-6.53, 7.6, 13.72], [-6.39, 4.53, 13.72], [-8.35, 2.01, 13.72], [-6.63, 9.47, 13.72], [-8.39, 7.13, 13.72], [-11.18, 10.11, 15.32], [-9.28, 7.68, 15.32], [-11.15, 5.11, 15.32], [-9.32, 2.54, 15.32], [-9.19, 9.58, 15.32], [-11.14, 7.07, 15.32], [-9.43, 4.41, 15.32], [-11.18, 2.08, 15.32], [-8.39, 5.05, 16.92], [-6.48, 2.63, 16.92], [-8.35, 0.05, 16.92], [-6.53, 7.6, 16.92], [-6.39, 4.53, 16.92], [-8.35, 2.01, 16.92], [-6.63, 9.47, 16.92], [-8.39, 7.13, 16.92], [-11.18, 10.11, 18.52], [-9.28, 7.68, 18.52], [-11.15, 5.11, 18.52], [-9.32, 2.54, 18.52], [-9.19, 9.58, 18.52], [-11.14, 7.07, 18.52], [-9.43, 4.41, 18.52], [-11.18, 2.08, 18.52], [-8.38, 5.06, 20.09], [-6.48, 2.62, 20.11], [-8.34, 0.04, 20.1], [-6.52, 7.61, 20.11], [-6.38, 4.53, 20.14], [-8.35, 2.01, 20.11], [-6.61, 9.48, 20.16], [-8.38, 7.13, 20.1], [-0.01, 0.01, 21.74], [-9.29, 7.68, 21.64], [-11.15, 5.09, 21.71], [-9.33, 2.55, 21.66], [-9.21, 9.58, 21.7], [-11.16, 7.05, 21.7], [-9.42, 4.41, 21.7], [-0.01, 2.09, 21.75], [-8.31, 5.07, 23.24], [-6.49, 2.58, 23.34], [-8.39, 0.03, 23.29], [-6.52, 7.62, 23.29], [-6.35, 4.48, 23.33], [-8.37, 1.98, 23.27], [-6.67, 9.47, 23.39], [-8.33, 7.12, 23.2], [-0.15, 9.87, 25.08], [-9.29, 7.61, 24.71], [-11.09, 5.23, 24.8], [-9.39, 2.57, 24.71], [-9.26, 9.49, 24.84], [-11.08, 7.08, 24.76], [-9.46, 4.41, 24.73], [-0.04, 1.96, 25.04], [-0.33, 0.39, 37.67], [-5.24, 0.87, 37.68], [-10.37, 3.25, 37.42], [-7.06, 2.68, 37.53], [-1.69, 2.61, 37.69], [-4.25, 3.3, 37.22], [-3.5, 5.97, 37.41], [-2.9, 0.37, 36.78], [-1.53, 4.84, 36.26], [-0.82, 9.3, 35.6], [-0.22, 1.87, 35.54], [-8.38, 2.57, 35.53], [-2.73, 2.58, 35.42], [-5.38, 1.85, 35.25], [-10.47, 4.33, 35.08], [-4.04, 4.84, 34.82], [-2.74, 0.31, 34.04], [-1.91, 5.93, 33.7], [-1.38, 3.4, 33.42], [-9.56, 2.57, 33.33], [-3.94, 2.62, 33.3], [-6.56, 3.36, 33.22], [-0.48, 0.89, 32.97], [-5.23, 0.3, 32.59], [-3.87, 4.88, 31.94], [-3.03, 9.34, 31.55], [-2.54, 1.83, 31.31], [-10.75, 2.61, 31.21], [-5.13, 2.61, 31.22], [-2.13, 6.83, 31.11], [-1.63, 4.3, 30.81], [-0.75, 9.92, 30.5], [-5.0, 0.36, 29.94], [-4.22, 5.92, 29.46], [-3.68, 3.32, 29.18], [-0.73, 2.61, 29.0], [-6.33, 2.56, 29.12], [-3.21, 8.43, 29.05], [-2.71, 0.92, 28.84], [-2.0, 5.46, 28.29], [-0.54, 9.85, 27.87], [-10.94, 4.39, 27.49], [-4.82, 1.86, 27.26], [-1.58, 2.02, 26.66], [-7.4, 2.54, 26.85], [-9.96, 1.85, 27.11], [-3.8, 4.4, 26.78], [-3.03, 9.95, 26.46], [-5.92, 5.45, 37.67], [-10.83, 5.92, 37.68], [-4.78, 8.31, 37.42], [-1.47, 7.74, 37.53], [-7.28, 7.66, 37.69], [-9.84, 8.35, 37.22], [-9.1, 0.91, 37.41], [-8.49, 5.43, 36.78], [-7.12, 9.89, 36.26], [-6.42, 4.25, 35.6], [-5.81, 6.92, 35.54], [-2.78, 7.63, 35.53], [-8.33, 7.64, 35.42], [-10.97, 6.9, 35.25], [-4.88, 9.39, 35.08], [-9.63, 9.89, 34.82], [-8.33, 5.36, 34.04], [-7.5, 0.88, 33.7], [-6.97, 8.46, 33.42], [-3.97, 7.62, 33.33], [-9.53, 7.68, 33.3], [-0.97, 8.42, 33.22], [-6.07, 5.94, 32.97], [-10.82, 5.35, 32.59], [-9.46, 9.93, 31.94], [-8.62, 4.28, 31.55], [-8.14, 6.88, 31.3], [-5.16, 7.65, 31.21], [-10.71, 7.66, 31.21], [-7.73, 1.78, 31.11], [-7.21, 9.34, 30.81], [-6.35, 4.85, 30.51], [-10.62, 5.4, 29.89], [-9.78, 0.87, 29.47], [-9.26, 8.37, 29.16], [-6.33, 7.59, 29.02], [-0.7, 7.61, 29.1], [-8.85, 3.37, 29.02], [-8.35, 5.96, 28.82], [-7.53, 0.34, 28.29], [-6.17, 4.75, 27.8], [-5.22, 9.37, 27.67], [-10.45, 6.98, 27.15], [-7.17, 7.01, 26.65], [-1.82, 7.7, 26.89], [-4.33, 6.92, 27.08], [-9.2, 9.44, 26.67], [-8.56, 4.83, 26.48]], "relaxed_positions_A": [[-2.88, 4.99, 7.11], [-1.11, 2.71, 7.69], [-2.58, 0.13, 7.56], [-1.18, 7.66, 7.59], [-0.95, 4.47, 7.39], [-2.73, 1.93, 7.47], [-1.04, 9.41, 7.19], [-2.81, 6.93, 7.47], [-5.57, 10.06, 8.78], [-3.72, 7.6, 8.93], [-5.61, 5.1, 8.88], [-3.76, 2.55, 8.93], [-3.59, 9.51, 8.92], [-5.59, 7.06, 8.94], [-3.86, 4.41, 8.8], [-5.59, 2.03, 8.98], [-2.82, 5.04, 10.46], [-0.91, 2.62, 10.57], [-2.75, 0.04, 10.53], [-0.96, 7.6, 10.55], [-0.82, 4.52, 10.53], [-2.77, 2.01, 10.53], [-1.01, 9.48, 10.46], [-2.81, 7.12, 10.55], [-5.59, 10.11, 12.11], [-3.69, 7.68, 12.11], [-5.56, 5.11, 12.11], [-3.73, 2.54, 12.11], [-3.59, 9.58, 12.11], [-5.55, 7.07, 12.11], [-3.83, 4.41, 12.11], [-5.59, 2.08, 12.11], [-2.79, 5.05, 13.72], [-0.89, 2.63, 13.72], [-2.76, 0.05, 13.72], [-0.93, 7.6, 13.72], [-0.8, 4.53, 13.72], [-2.76, 2.01, 13.72], [-1.04, 9.47, 13.72], [-2.79, 7.13, 13.72], [-5.59, 10.11, 15.32], [-3.69, 7.68, 15.32], [-5.56, 5.11, 15.32], [-3.73, 2.54, 15.32], [-3.59, 9.58, 15.32], [-5.55, 7.07, 15.32], [-3.83, 4.41, 15.32], [-5.59, 2.08, 15.32], [-2.79, 5.05, 16.92], [-0.89, 2.63, 16.92], [-2.76, 0.05, 16.92], [-0.93, 7.6, 16.92], [-0.8, 4.53, 16.92], [-2.76, 2.01, 16.92], [-1.04, 9.47, 16.92], [-2.79, 7.13, 16.92], [-5.59, 10.11, 18.52], [-3.69, 7.68, 18.52], [-5.56, 5.11, 18.52], [-3.73, 2.54, 18.52], [-3.59, 9.58, 18.52], [-5.55, 7.07, 18.52], [-3.83, 4.41, 18.52], [-5.59, 2.08, 18.52], [-2.79, 5.04, 20.13], [-0.89, 2.62, 20.13], [-2.75, 0.06, 20.09], [-0.94, 7.6, 20.1], [-0.8, 4.52, 20.13], [-2.76, 2.02, 20.1], [-1.02, 9.48, 20.14], [-2.78, 7.11, 20.09], [-5.6, -0.02, 21.81], [-3.69, 7.67, 21.66], [-5.54, 5.1, 21.74], [-3.75, 2.56, 21.68], [-3.61, 9.56, 21.64], [-5.55, 7.07, 21.73], [-3.81, 4.43, 21.77], [-5.59, 2.06, 21.72], [-2.83, 5.01, 23.45], [-0.91, 2.58, 23.39], [-2.79, 0.08, 23.21], [-0.95, 7.58, 23.28], [-0.83, 4.49, 23.37], [-2.76, 2.01, 23.23], [-1.1, 9.45, 23.35], [-2.8, 7.08, 23.26], [-5.86, 10.01, 25.16], [-3.76, 7.77, 24.69], [-5.7, 5.11, 25.0], [-3.81, 2.41, 24.78], [-3.84, 9.61, 24.61], [-5.56, 7.05, 24.96], [-3.93, 4.31, 25.03], [-5.58, 1.89, 24.86], [-8.47, 4.99, 7.11], [-6.7, 2.71, 7.69], [-8.17, 0.13, 7.56], [-6.78, 7.66, 7.59], [-6.54, 4.47, 7.39], [-8.33, 1.93, 7.47], [-6.63, 9.41, 7.19], [-8.4, 6.93, 7.47], [-11.16, 10.06, 8.78], [-9.32, 7.6, 8.93], [-0.02, 5.1, 8.88], [-9.35, 2.55, 8.93], [-9.18, 9.51, 8.92], [-11.18, 7.06, 8.94], [-9.46, 4.41, 8.8], [-11.18, 2.03, 8.98], [-8.41, 5.04, 10.46], [-6.5, 2.62, 10.57], [-8.34, 0.04, 10.53], [-6.55, 7.6, 10.55], [-6.41, 4.52, 10.53], [-8.36, 2.01, 10.53], [-6.6, 9.48, 10.46], [-8.4, 7.12, 10.55], [-11.18, 10.11, 12.11], [-9.28, 7.68, 12.11], [-11.15, 5.11, 12.11], [-9.32, 2.54, 12.11], [-9.19, 9.58, 12.11], [-11.14, 7.07, 12.11], [-9.43, 4.41, 12.11], [-11.18, 2.08, 12.11], [-8.39, 5.05, 13.72], [-6.48, 2.63, 13.72], [-8.35, 0.05, 13.72], [-6.53, 7.6, 13.72], [-6.39, 4.53, 13.72], [-8.35, 2.01, 13.72], [-6.63, 9.47, 13.72], [-8.39, 7.13, 13.72], [-11.18, 10.11, 15.32], [-9.28, 7.68, 15.32], [-11.15, 5.11, 15.32], [-9.32, 2.54, 15.32], [-9.19, 9.58, 15.32], [-11.14, 7.07, 15.32], [-9.43, 4.41, 15.32], [-11.18, 2.08, 15.32], [-8.39, 5.05, 16.92], [-6.48, 2.63, 16.92], [-8.35, 0.05, 16.92], [-6.53, 7.6, 16.92], [-6.39, 4.53, 16.92], [-8.35, 2.01, 16.92], [-6.63, 9.47, 16.92], [-8.39, 7.13, 16.92], [-11.18, 10.11, 18.52], [-9.28, 7.68, 18.52], [-11.15, 5.11, 18.52], [-9.32, 2.54, 18.52], [-9.19, 9.58, 18.52], [-11.14, 7.07, 18.52], [-9.43, 4.41, 18.52], [-11.18, 2.08, 18.52], [-8.38, 5.04, 20.12], [-6.48, 2.62, 20.12], [-8.34, 0.05, 20.11], [-6.52, 7.61, 20.12], [-6.38, 4.53, 20.13], [-8.35, 2.01, 20.11], [-6.61, 9.49, 20.16], [-8.38, 7.12, 20.08], [-0.01, -0.01, 21.77], [-9.29, 7.67, 21.65], [-11.15, 5.08, 21.74], [-9.33, 2.55, 21.69], [-9.21, 9.57, 21.69], [-11.16, 7.05, 21.69], [-9.42, 4.42, 21.73], [-0.01, 2.07, 21.76], [-8.32, 5.05, 23.32], [-6.48, 2.57, 23.36], [-8.4, 0.03, 23.3], [-6.53, 7.61, 23.33], [-6.35, 4.47, 23.34], [-8.37, 1.97, 23.27], [-6.69, 9.46, 23.4], [-8.34, 7.1, 23.16], [-0.18, 9.84, 25.11], [-9.26, 7.6, 24.71], [-11.1, 5.21, 24.84], [-9.41, 2.52, 24.73], [-9.31, 9.5, 24.81], [-11.05, 7.06, 24.75], [-9.48, 4.36, 24.79], [-0.07, 1.92, 25.05], [-0.35, 0.39, 37.71], [-5.26, 0.87, 37.72], [-10.39, 3.26, 37.46], [-7.08, 2.68, 37.57], [-1.71, 2.61, 37.73], [-4.27, 3.3, 37.26], [-3.52, 5.97, 37.45], [-2.92, 0.37, 36.82], [-1.55, 4.84, 36.3], [-0.84, 9.31, 35.64], [-0.24, 1.87, 35.58], [-8.4, 2.58, 35.57], [-2.75, 2.58, 35.46], [-5.4, 1.85, 35.29], [-10.49, 4.33, 35.12], [-4.06, 4.84, 34.86], [-2.76, 0.31, 34.08], [-1.93, 5.93, 33.74], [-1.4, 3.41, 33.46], [-9.58, 2.57, 33.37], [-3.96, 2.62, 33.34], [-6.58, 3.37, 33.26], [-0.5, 0.89, 33.01], [-5.25, 0.3, 32.63], [-3.89, 4.88, 31.98], [-3.05, 9.34, 31.59], [-2.55, 1.85, 31.35], [-10.78, 2.59, 31.21], [-5.15, 2.62, 31.26], [-2.16, 6.77, 31.15], [-1.63, 4.28, 30.81], [-0.77, 9.89, 30.54], [-5.01, 0.37, 29.97], [-4.26, 5.92, 29.49], [-3.7, 3.3, 29.22], [-0.72, 2.61, 28.99], [-6.37, 2.53, 29.16], [-3.24, 8.46, 29.11], [-2.74, 0.91, 28.86], [-2.03, 5.43, 28.35], [-0.57, 9.8, 27.88], [-10.96, 4.43, 27.5], [-4.87, 1.85, 27.25], [-1.67, 1.96, 26.66], [-7.48, 2.49, 26.95], [-10.06, 1.84, 27.15], [-3.81, 4.34, 26.79], [-3.03, 9.95, 26.46], [-5.94, 5.45, 37.71], [-10.85, 5.92, 37.72], [-4.8, 8.31, 37.46], [-1.49, 7.74, 37.57], [-7.3, 7.66, 37.73], [-9.86, 8.35, 37.26], [-9.12, 0.92, 37.45], [-8.51, 5.43, 36.82], [-7.14, 9.9, 36.3], [-6.44, 4.25, 35.64], [-5.83, 6.92, 35.58], [-2.8, 7.63, 35.57], [-8.35, 7.64, 35.46], [-10.99, 6.9, 35.29], [-4.9, 9.39, 35.12], [-9.65, 9.9, 34.86], [-8.35, 5.37, 34.08], [-7.52, 0.88, 33.74], [-7.0, 8.46, 33.46], [-3.99, 7.62, 33.37], [-9.55, 7.68, 33.34], [-0.99, 8.42, 33.26], [-6.09, 5.94, 33.01], [-10.84, 5.35, 32.63], [-9.48, 9.94, 31.98], [-8.64, 4.28, 31.59], [-8.16, 6.89, 31.34], [-5.19, 7.63, 31.23], [-10.74, 7.65, 31.25], [-7.75, 1.75, 31.16], [-7.22, 9.32, 30.83], [-6.39, 4.85, 30.53], [-10.62, 5.41, 29.89], [-9.81, 0.86, 29.5], [-9.29, 8.36, 29.23], [-6.31, 7.61, 29.0], [-0.75, 7.59, 29.14], [-8.87, 3.41, 29.08], [-8.35, 5.95, 28.85], [-7.51, 0.29, 28.35], [-6.18, 4.68, 27.79], [-5.2, 9.43, 27.7], [-10.59, 7.02, 27.14], [-7.41, 7.08, 26.72], [-1.97, 7.65, 26.96], [-4.56, 6.94, 27.1], [-9.17, 9.4, 26.65], [-8.53, 4.81, 26.53]], "largest_force_eV_per_A": 0.066}, "run_times": ["structure search with the learned potential PET-MAD and D3 (288 atoms): 2,117 s on 16 vCPUs (AMD EPYC).", "r²SCAN+rVV10 potentials and edges of a bulk crystal in our DFT code (8 atoms): 4 s on 16 vCPUs (AMD EPYC).", "HSE06 band edges of a bulk crystal in our DFT code (8 atoms): 8 s on 16 vCPUs (AMD EPYC).", "r²SCAN+rVV10 relaxation of a slab in our DFT code, 7 runs (96 to 288 atoms): 81 to 1,860 s each on 16 vCPUs (AMD EPYC).", "r²SCAN+rVV10 single point of a slab in our DFT code, 3 runs (288 atoms): 558 to 602 s each on 60 vCPUs (AMD EPYC).", "r²SCAN+rVV10 single point of a slab in our DFT code, 4 runs (96 to 192 atoms): 97 to 151 s each on 16 vCPUs (AMD EPYC, Intel Xeon)."]}